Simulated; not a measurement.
{"series": "Selective deposition: InCp [(cyclopentadienyl)indium] on a layer of BuSH [butanethiol] on each surface", "what_changes": "the surface", "about": "These values are gathered from the members' own records, and the series may have further members that aren't given here. A pair of members is compared in the methods that have both. The methods disagree on it if two put it in opposite orders, each by more than any stated margin, and it's otherwise too close to tell if one is within that margin. Signs are counted likewise. A percentage is null where the mean size is within the margin. Agreement between methods doesn't show that they're right.", "quantities": [{"quantity": "the whole precursor's adsorption energy on the full layer, in eV", "methods_and_checks": ["Plane-wave PAW DFT on slabs in the DFT code. Learned potentials proposed the structures, r²SCAN+rVV10 converged them, and any other method is a single point on those. Energies have no zero-point terms. Each member has the fastest of its searched reactions, by transition-state theory at 250 °C and 10 Pa, so the sort can change along the series. A product can fall back until its by-product leaves, or until a further step uses it up, which is assumed to take a second. An H atom that splits off an arriving molecule on a metal is assumed not to return. The layer is one packing in a small periodic cell, on an ideal slab, and a missing molecule repeats in every cell. A real layer has a range of gaps, and boundaries and dirt, and can spread aside to make room. A co-reactant can also change it, as by hydrolysing a silane's remaining ligands. So these numbers don't say whether a real film grows. No barrier in a layer has been checked against a measurement. Forty cases on layers were searched again, from another seed and with twice the effort. In r²SCAN+rVV10, 76 bound states moved by 0.06 eV on average (5% of the binding), and three were lower by 0.2 to 0.9 eV. 126 reactions' tops moved by 0.15 eV (13% of their mean distance from the gas's level): 12 were lower by 0.2 to 1.3 eV, and 14 higher by 0.2 to 1.0. So the fastest rate at 250 °C moved over a hundredfold on 17 of 75 faces. Both searches share their potentials and their rules for sites, and can miss the same path. These are calculated steps on ideal slabs, and no forecast of whether or where a film grows, even where the methods agree. A rule that we built on such steps called 22 of 50 published cases of selective deposition rightly (44%), where always saying “no selectivity” gets 25."], "members": [{"member": "amorphous HfO₂ with 6.7 OH per nm²", "r²SCAN+rVV10": -0.51, "rev-vdW-DF2": -0.4, "optB88-vdW": -0.61, "HSE06-D3(BJ)": -0.54, "ωB97M-V": -0.61}, {"member": "bare Mo(110)", "r²SCAN+rVV10": -0.28, "rev-vdW-DF2": -0.25, "optB88-vdW": -0.37}]}, {"quantity": "the energy of the fastest reaction's top on the full layer, from the reactants, in eV", "methods_and_checks": ["Plane-wave PAW DFT on slabs in the DFT code. Learned potentials proposed the structures, r²SCAN+rVV10 converged them, and any other method is a single point on those. Energies have no zero-point terms. Each member has the fastest of its searched reactions, by transition-state theory at 250 °C and 10 Pa, so the sort can change along the series. A product can fall back until its by-product leaves, or until a further step uses it up, which is assumed to take a second. An H atom that splits off an arriving molecule on a metal is assumed not to return. The layer is one packing in a small periodic cell, on an ideal slab, and a missing molecule repeats in every cell. A real layer has a range of gaps, and boundaries and dirt, and can spread aside to make room. A co-reactant can also change it, as by hydrolysing a silane's remaining ligands. So these numbers don't say whether a real film grows. No barrier in a layer has been checked against a measurement. Forty cases on layers were searched again, from another seed and with twice the effort. In r²SCAN+rVV10, 76 bound states moved by 0.06 eV on average (5% of the binding), and three were lower by 0.2 to 0.9 eV. 126 reactions' tops moved by 0.15 eV (13% of their mean distance from the gas's level): 12 were lower by 0.2 to 1.3 eV, and 14 higher by 0.2 to 1.0. So the fastest rate at 250 °C moved over a hundredfold on 17 of 75 faces. Both searches share their potentials and their rules for sites, and can miss the same path. These are calculated steps on ideal slabs, and no forecast of whether or where a film grows, even where the methods agree. A rule that we built on such steps called 22 of 50 published cases of selective deposition rightly (44%), where always saying “no selectivity” gets 25."], "members": [{"member": "amorphous HfO₂ with 6.7 OH per nm²", "note": "O–H* + InCp → O–In* + CpH. Somewhere on its path other bonds changed too, or an inhibitor was pushed up.", "r²SCAN+rVV10": 0.28, "rev-vdW-DF2": 0.3, "optB88-vdW": 0.11, "HSE06-D3(BJ)": 0.24, "ωB97M-V": 0.43}, {"member": "bare Mo(110)", "note": "[C₄H₉S]* + InCp → C₅H₅* + [C₄H₉S]In, where the inhibitor's group is in square brackets.", "r²SCAN+rVV10": 1.98, "rev-vdW-DF2": 2.13, "optB88-vdW": 2.17}]}, {"quantity": "the whole precursor's adsorption energy on the layer with one molecule missing, in eV", "methods_and_checks": ["Plane-wave PAW DFT on slabs in the DFT code. Learned potentials proposed the structures, r²SCAN+rVV10 converged them, and any other method is a single point on those. Energies have no zero-point terms. Each member has the fastest of its searched reactions, by transition-state theory at 250 °C and 10 Pa, so the sort can change along the series. A product can fall back until its by-product leaves, or until a further step uses it up, which is assumed to take a second. An H atom that splits off an arriving molecule on a metal is assumed not to return. The layer is one packing in a small periodic cell, on an ideal slab, and a missing molecule repeats in every cell. A real layer has a range of gaps, and boundaries and dirt, and can spread aside to make room. A co-reactant can also change it, as by hydrolysing a silane's remaining ligands. So these numbers don't say whether a real film grows. No barrier in a layer has been checked against a measurement. Forty cases on layers were searched again, from another seed and with twice the effort. In r²SCAN+rVV10, 76 bound states moved by 0.06 eV on average (5% of the binding), and three were lower by 0.2 to 0.9 eV. 126 reactions' tops moved by 0.15 eV (13% of their mean distance from the gas's level): 12 were lower by 0.2 to 1.3 eV, and 14 higher by 0.2 to 1.0. So the fastest rate at 250 °C moved over a hundredfold on 17 of 75 faces. Both searches share their potentials and their rules for sites, and can miss the same path. These are calculated steps on ideal slabs, and no forecast of whether or where a film grows, even where the methods agree. A rule that we built on such steps called 22 of 50 published cases of selective deposition rightly (44%), where always saying “no selectivity” gets 25."], "members": [{"member": "amorphous HfO₂ with 6.7 OH per nm²", "r²SCAN+rVV10": -0.52, "rev-vdW-DF2": -0.48, "optB88-vdW": -0.67, "HSE06-D3(BJ)": -0.62, "ωB97M-V": -0.61}, {"member": "bare Mo(110)", "r²SCAN+rVV10": -0.32, "rev-vdW-DF2": -0.32, "optB88-vdW": -0.46}]}, {"quantity": "the energy of the fastest reaction's top on the layer with one molecule missing, from the reactants, in eV", "methods_and_checks": ["Plane-wave PAW DFT on slabs in the DFT code. Learned potentials proposed the structures, r²SCAN+rVV10 converged them, and any other method is a single point on those. Energies have no zero-point terms. Each member has the fastest of its searched reactions, by transition-state theory at 250 °C and 10 Pa, so the sort can change along the series. A product can fall back until its by-product leaves, or until a further step uses it up, which is assumed to take a second. An H atom that splits off an arriving molecule on a metal is assumed not to return. The layer is one packing in a small periodic cell, on an ideal slab, and a missing molecule repeats in every cell. A real layer has a range of gaps, and boundaries and dirt, and can spread aside to make room. A co-reactant can also change it, as by hydrolysing a silane's remaining ligands. So these numbers don't say whether a real film grows. No barrier in a layer has been checked against a measurement. Forty cases on layers were searched again, from another seed and with twice the effort. In r²SCAN+rVV10, 76 bound states moved by 0.06 eV on average (5% of the binding), and three were lower by 0.2 to 0.9 eV. 126 reactions' tops moved by 0.15 eV (13% of their mean distance from the gas's level): 12 were lower by 0.2 to 1.3 eV, and 14 higher by 0.2 to 1.0. So the fastest rate at 250 °C moved over a hundredfold on 17 of 75 faces. Both searches share their potentials and their rules for sites, and can miss the same path. These are calculated steps on ideal slabs, and no forecast of whether or where a film grows, even where the methods agree. A rule that we built on such steps called 22 of 50 published cases of selective deposition rightly (44%), where always saying “no selectivity” gets 25."], "members": [{"member": "amorphous HfO₂ with 6.7 OH per nm²", "note": "O–H* + InCp → O–In* + CpH.", "r²SCAN+rVV10": 0.21, "rev-vdW-DF2": 0.22, "optB88-vdW": 0.0, "HSE06-D3(BJ)": 0.07, "ωB97M-V": 0.34}, {"member": "bare Mo(110)", "note": "InCp → C₅H₄In* + H*, by C–H scission. Its top is a constrained structure, and no saddle.", "r²SCAN+rVV10": 0.22, "rev-vdW-DF2": 0.36, "optB88-vdW": 0.2}]}]}